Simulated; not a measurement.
{"formula": "Sr2Al3O6F", "space_group": "P-1", "property": "effective masses", "method": {"name": "r²SCAN without spin–orbit coupling or phonons, as the bare bands' conductivity masses, averaged over each edge's carriers at 300 K", "program": "The DFT code and BoltzTraP2 26.3.1", "known_error": "We have no test on bands as narrow as its holes', whose masses depend strongly on the functional, and whose real carriers often hop as small polarons, while in our tests the electrons' masses of 12 semiconductors were 8% off HSE06's."}, "notes": ["A carrier's mass is the harmonic mean over directions.", "The distance to the next band is the least at one k-point, among the states within 0.1 eV of the edge.", "A density-of-states mass gives the effective density of states at 300 K, and can lie under the conductivity mass where a band isn't parabolic.", "Values are capped at 50 mₑ. A heavier mass is only rough, and the interpolation's noise can make it far too light.", "Coordinates of k are in the reciprocal axes of the conventional cell.", "The remaining notes are on the crystal's structure and ground state.", "The gap in r²SCAN is typically 20 to 30% too narrow, by our tests."], "values": {"electron_mass_mₑ": 0.45, "electron_masses_by_direction_mₑ": {"at 6° from [01−1]": 0.44, "at 11° from [011]": 0.45, "at 13° from the normal to the bc plane": 0.47}, "electron_density_of_states_mass_mₑ": 0.45, "effective_density_of_conduction_states_at_300_K_per_cm3": 7.5e+18, "conduction_bottom_at": "Γ", "distance_to_the_next_conduction_band_eV": 1.2, "hole_mass_mₑ": 28, "hole_masses_by_direction_mₑ": {"at 18° from b": 19, "at 19° from the normal to the ab plane": 28, "at 17° from a": "over 50"}, "hole_density_of_states_mass_mₑ": 12, "effective_density_of_valence_states_at_300_K_per_cm3": 1.1e+21, "valence_top_at": "near k = (−0.55, 0.13, 0.15)", "distance_to_the_next_valence_band_eV": 0.0}, "structure": {"cell": {"a": 7.205, "b": 10.507, "c": 10.562, "alpha": 114.32, "beta": 103.05, "gamma": 103.58}, "sites": [["Sr", "2i", 0.1696, 0.4073, 0.3682], ["Sr", "2i", 0.1896, 0.3431, 0.9646], ["Sr", "2i", 0.224, 0.9907, 0.9998], ["Sr", "2i", 0.2409, 0.0371, 0.4076], ["Al", "2i", 0.0219, 0.7584, 0.458], ["Al", "2i", 0.2584, 0.6991, 0.2379], ["Al", "2i", 0.3386, 0.7237, 0.6839], ["Al", "2i", 0.3419, 0.682, 0.9566], ["Al", "2i", 0.3903, 0.0404, 0.7287], ["Al", "2i", 0.4353, 0.4567, 0.7021], ["O", "2i", 0.0566, 0.7388, 0.2935], ["O", "2i", 0.1223, 0.6521, 0.5232], ["O", "2i", 0.1402, 0.9498, 0.5952], ["O", "2i", 0.1779, 0.6504, 0.0485], ["O", "2i", 0.2352, 0.2926, 0.5547], ["O", "2i", 0.2411, 0.7368, 0.8272], ["O", "2i", 0.3205, 0.5555, 0.2573], ["O", "2i", 0.3998, 0.5223, 0.8726], ["O", "2i", 0.4205, 0.1661, 0.9127], ["O", "2i", 0.4531, 0.5899, 0.6402], ["O", "2i", 0.4661, 0.8707, 0.3451], ["O", "2i", 0.4982, 0.9075, 0.7408], ["F", "2i", 0.0324, 0.9514, 0.1548], ["F", "2i", 0.1335, 0.2119, 0.1264]], "relaxed_in": "r²SCAN", "starting_structure": "a guess, made by putting other elements into another crystal's structure, and relaxing or resizing it with learned potentials"}, "ground_state": {"method": "r²SCAN", "program": "dft", "energy_above_hull_meV_per_atom": 0, "magnetic_order": "none"}, "notes_on_the_results": {"notes": ["Holes, whose edge lies at a point near k = (−0.55, 0.13, 0.15): 19.3 mₑ at 18° from b, 28.1 at 19° from the normal to the ab plane and 52 at 17° from a, with a harmonic mean of 28.1. Their density-of-states mass, with all bands and valleys, is 12.1 mₑ. At the edge's own wavevector, the next band lies 0.09 eV lower. Among the states within 0.1 eV of the edge, that vertical distance falls to zero."]}, "run_times": {"this_property": ["r²SCAN single point with band energies, 6 runs (48 atoms, 16 k-points): from 13 s (bands at 1 k-point) to 2.1 min (bands at 320 k-points) on 16 vCPUs (AMD EPYC), summing to 6.8 min.", "BoltzTraP2, band interpolation and Boltzmann transport (48 atoms, 12 bands, 395 irreducible k-points): 6 s on 4 vCPUs (Intel Xeon).", "Together these used 1.8 vCPU-hours."]}}